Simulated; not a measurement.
{"formula": "Fr2RbBr3", "space_group": "P-3m1", "property": "orbital make-up of the electronic states", "method": {"name": "r²SCAN+rVV10, with Löwdin's projections of the states", "program": "our DFT code", "known_error": "In our tests on 61 crystals, our DFT code and VASP agreed within 0.05 eV on a centre and 1 point on a share nine times in ten, but another choice of orbitals often changes a share by 10 to 60% of itself, and typically moves a centre by 0.1 eV, or by 0.3 for an early metal's d and 0.7 for a metal's p."}, "notes": ["Our DFT code projects the states on free atoms' orbitals, made orthogonal by Löwdin's method, and our own script averages over energy, so counts and shares are approximate.", "A shell's centre is the mean energy of the middle 80% of its filled states, over all its element's atoms, and its marks are the means around their 10% and 90% points. Its count includes its share of the bonds, so a formally empty shell has one too.", "Energies are from the valence-band top, and states are counted down to −17 eV. A shell may have gaps between its marks, so its centre is a mean and needn't be a level. Weight in a distant band can pull a mark far out, and the centre too.", "The shares of the highest filled and the lowest empty state are means over any states that are degenerate with them. Those within 0.3 eV can differ, since a flatter band nearby can outweigh that state.", "These states are calculated without spin–orbit coupling, which would split Br 4p and Rb 4p.", "The remaining notes are on the crystal's structure and ground state.", "Nearly all the compounds of Fr from which the hull is built are copies of like elements' compounds, so a missing competing phase is likelier than usual.", "The gap of a halide in r²SCAN+rVV10 is typically 25 to 35% too narrow, by our tests.", "With spin–orbit coupling a gap in r²SCAN+rVV10 is usually too narrow, so it needn't be nearer the real one than the gap without."], "caution": "Some of these results are doubtful; see the notes after them.", "structure": {"cell": {"a": 5.053, "c": 12.607}, "sites": [["Fr", "2d", "1/3", "2/3", 0.3238], ["Rb", "1a", 0, 0, 0], ["Br", "1b", 0, 0, 0.5], ["Br", "2d", "1/3", "2/3", 0.8528]], "relaxed_in": "r²SCAN+rVV10", "starting_structure": "a guess, made by putting other elements into another crystal's structure, with its cell estimated from like compounds, by learned potentials and a fit to DFT's volumes"}, "values": {"filled_shells": {"Rb 4p": {"electrons_per_atom": 6.0, "centre_eV": -8.72, "lower_mark_eV": -8.8, "upper_mark_eV": -8.7}, "Br 4p": {"electrons_per_atom": 5.8, "centre_eV": -0.3, "lower_mark_eV": -0.7, "upper_mark_eV": -0.1}}, "shares_within_0.3_eV_of_the_valence_band_top_percent": {"Br 4p": 96, "the rest": 4}, "shares_within_0.3_eV_of_the_conduction_band_bottom_percent": {"Br 4p": 2, "the rest": 98}, "shares_of_the_highest_filled_state_percent": {"Br 4p": 97, "the rest": 3}, "shares_of_the_lowest_empty_state_percent": {"the rest": 100}}, "ground_state": {"method": "r²SCAN+rVV10", "program": "our DFT code", "energy_above_hull_meV_per_atom": 42, "magnetic_order": "none"}, "notes_on_the_results": {"notes": ["The highest energy at which Rb 4p holds most of the states is −8.64 eV, and the next band begins 3.05 eV above that.", "The rest of the states lies in shells that aren't named, such as most elements' outer s, or in no orbital, as between the atoms. At the conduction-band bottom it is so large that the named shells are a poor description. Most metals' empty p shells aren't projected on, so their neighbours' counts and shares take in part of that weight."]}, "run_times": {"this_property": ["Our DFT code, r²SCAN+rVV10 single point with density of states (6 atoms, 108 k-points, 845-point k-mesh for the density of states): 11 s on 16 vCPUs (Intel Xeon)."]}}